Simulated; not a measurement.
{"formula": "Bi6HfO8(PO4)2", "space_group": "C2", "property": "band gap", "method": {"name": "HSE06, without phonons or spin–orbit coupling, but for the values that name the coupling", "program": "dft", "known_error": "In our tests on 56 compounds of Tl, Pb or Bi, HSE06 without spin–orbit coupling missed the measured gap by 0.5 eV on average, and was usually too wide."}, "notes": ["The change that spin–orbit coupling makes to the gap is from HSE06 made self-consistent with it.", "In our tests on 16 gaps under 4 eV, HSE06 with the coupling was 0.2 eV narrower than measured on average, and it can be 1 eV narrower in an ionic crystal."], "values": {"band_gap_eV": 4.11, "gap_type": "direct", "valence_top_at": "Γ", "conduction_bottom_at": "Γ", "least_direct_gap_eV": 4.11, "band_gap_with_spin_orbit_eV": 3.78, "gap_type_with_spin_orbit": "indirect", "least_direct_gap_with_spin_orbit_eV": 3.81}, "structure": {"cell": {"a": 15.581, "b": 5.458, "c": 11.429, "beta": 132.78}, "sites": [["Bi", "4c", 0.0089, 0, 0.3503], ["Bi", "4c", 0.1654, 0.4974, 0.6786], ["Bi", "4c", 0.1799, 0.5556, 0.0174], ["Hf", "2a", 0, 0.9827, 0], ["P", "4c", 0.1326, 0.4794, 0.2774], ["O", "2b", 0, 0.2493, 0.5], ["O", "2b", 0, 0.7638, 0.5], ["O", "4c", 0.0507, 0.6972, 0.166], ["O", "4c", 0.0683, 0.2427, 0.172], ["O", "4c", 0.1383, 0.4644, 0.4144], ["O", "4c", 0.1465, 0.7367, 0.8189], ["O", "4c", 0.1474, 0.2304, 0.8142], ["O", "4c", 0.1529, 0.9294, 0.058], ["O", "4c", 0.2486, 0.5017, 0.318]], "relaxed_in": "r²SCAN", "starting_structure": "a guess, made by putting other elements into another crystal's structure, and relaxing or resizing it with learned potentials"}, "ground_state": {"method": "r²SCAN", "program": "dft", "energy_above_hull_meV_per_atom": 0, "band_gap_eV": 3.4, "band_gap_with_spin_orbit_eV": 3.05, "magnetic_order": "none"}, "run_times": {"this_property": ["HSE06 single point with band energies, 2 runs (25 atoms): 34 s (12 k-points, bands at 1 k-point) and 69 s (24 k-points, bands at 4 k-points) on 16 vCPUs (AMD EPYC).", "HSE06+SOC single point with band energies (25 atoms, 12 k-points, bands at 1 k-point): 3.0 min on 32 vCPUs (AMD EPYC).", "Together these used 2.1 vCPU-hours."]}}